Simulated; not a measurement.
{"formula": "Rb2CoAgH6", "space_group": "P-3m1", "property": "orbital make-up of the electronic states", "method": {"name": "r²SCAN, with Löwdin's projections of the states", "program": "our DFT code", "known_error": "In our tests on 61 crystals, our DFT code and VASP agreed within 0.05 eV on a centre and 1 point on a share nine times in ten, but another choice of orbitals often changes a share by 10 to 60% of itself, and typically moves a centre by 0.1 eV, or by 0.3 for an early metal's d and 0.7 for a metal's p."}, "notes": ["Our DFT code projects the states on free atoms' orbitals, made orthogonal by Löwdin's method, and our own script averages over energy, so counts and shares are approximate.", "A shell's centre is the mean energy of the middle 80% of its filled states, over all its element's atoms, and its marks are the means around their 10% and 90% points. Its count includes its share of the bonds, so a formally empty shell has one too.", "Energies are from the valence-band top, and states are counted down to −12 eV, or −17 for Rb 4p. A shell may have gaps between its marks, so its centre is a mean and needn't be a level. Weight in a distant band can pull a mark far out, and the centre too.", "The shares of the highest filled and the lowest empty state are means over any states that are degenerate with them. Those within 0.3 eV can differ, since a flatter band nearby can outweigh that state.", "These states are calculated without spin–orbit coupling, which would split Rb 4p.", "The remaining notes are on the crystal's structure and ground state.", "The gap in r²SCAN is typically 20 to 30% too narrow, by our tests."], "caution": "Some of these results are doubtful; see the notes after them.", "values": {"filled_shells": {"Rb 4p": {"electrons_per_atom": 6.0, "centre_eV": -10.96, "lower_mark_eV": -11.1, "upper_mark_eV": -10.8}, "Co 3d": {"electrons_per_atom": 8.0, "centre_eV": -0.74, "lower_mark_eV": -3.4, "upper_mark_eV": 0.0}, "Ag 4d": {"electrons_per_atom": 9.8, "centre_eV": -3.3, "lower_mark_eV": -4.5, "upper_mark_eV": -1.2}, "H 1s": {"electrons_per_atom": 1.3, "centre_eV": -3.09, "lower_mark_eV": -5.8, "upper_mark_eV": -0.9}}, "shares_within_0.3_eV_of_the_valence_band_top_percent": {"Co 3d": 91, "Ag 4d": 5, "H 1s": 3, "the rest": 2}, "shares_within_0.3_eV_of_the_conduction_band_bottom_percent": {"Co 3d": 35, "H 1s": 26, "the rest": 40}, "shares_of_the_highest_filled_state_percent": {"Co 3d": 93, "Ag 4d": 6, "the rest": 1}, "shares_of_the_lowest_empty_state_percent": {"Co 3d": 36, "H 1s": 21, "the rest": 43}}, "structure": {"cell": {"a": 5.869, "c": 5.076}, "sites": [["Rb", "2d", "1/3", "2/3", 0.2366], ["Co", "1a", 0, 0, 0], ["Ag", "1b", 0, 0, 0.5], ["H", "6i", 0.1277, 0.8723, 0.8298]], "relaxed_in": "r²SCAN", "starting_structure": "a guess, made by putting other elements into another crystal's structure, and relaxing or resizing it with learned potentials"}, "ground_state": {"method": "r²SCAN", "program": "our DFT code", "energy_above_hull_meV_per_atom": 0, "magnetic_order": "none"}, "notes_on_the_results": {"notes": ["The highest energy at which Rb 4p holds most of the states is −10.77 eV, and the next band begins 3.80 eV above that.", "The rest of the states lies in shells that aren't named, such as most elements' outer s, or in no orbital, as between the atoms. At the conduction-band bottom it is so large that the named shells are a poor description. Most metals' empty p shells aren't projected on, so their neighbours' counts and shares take in part of that weight."]}, "run_times": {"this_property": ["Our DFT code, r²SCAN single point with density of states (10 atoms, 5×5×5 k-mesh, 11×11×11 k-mesh for the density of states): 10 s on 16 vCPUs (Intel Xeon)."]}}